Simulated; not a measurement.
{"property": "how strain changes a point defect's energies", "host": "wurtzite GaN", "formula": "GaN", "defect": "Cr on a site of Ga", "symbol": "Cr_Ga", "method": "Plane-wave PAW DFT, in a supercell of 300 sites with one k-point at Γ, Gaussian smearing of 0.01 eV and no symmetry, at 0 K and without vibrations, dispersion or spin–orbit coupling. Each charge starts from its own lowest site, structure and spin, which a search of many sites, rebonded shapes and random moves had found in r²SCAN and HSE06, without strain. HSE06 relaxed the atoms to 0.005 eV/Å without strain, and to 0.01 at each strain of the series. DD-r²SCAN, r²SCAN and HSEsol each moved the atoms again, without strain. Each method has its own lattice and elastic constants, and its cutoff's middle is 510 eV in HSE06, 570 eV in DD-r²SCAN, 570 eV in r²SCAN and 570 eV in HSEsol. DD-r²SCAN is a dielectric-dependent global hybrid on r²SCAN, whose 18.4% of exact exchange is the inverse of r²SCAN's optical permittivity. G₀W₀ gives only the slope of the host's gap, on r²SCAN's orbitals and lattice and among 6×6×2 k-points, and warned that its gap or screening isn't converged. Each relaxed cell was searched for lower electronic states, with an open shell's net spin held. A strained one starts from the unstrained structure and magnetic order, so another form may come lower under strain. Dipoles come from the stress less the perfect supercell's, averaged over the defect's own symmetry. Charged formation energies have Kumagai and Oba's correction, with r²SCAN's static permittivity and its slope in the strain. Their dipoles take the band edge's own slope, in place of the program's estimated offset.", "known_error": "Against measurements, and as a share of their mean size, HSE06 missed the volumes of 12 dopants in Si, Ge, GaAs and diamond by 20% on average, the pressure shifts of 16 levels in Si, Ge, GaAs and InP by 19%, and the traceless dipoles of 6 defects in Si and diamond by 26%, with every clear sign right. Most of those levels' shifts are largely the band's own. No other host was checked, and so no oxide or nitride.", "definitions": "Strain and stress are positive in tension. The conventional cell's a lies along x and its b in the plane of x and y, and tensors are listed as xx, yy, zz, yz, xz and xy. The elastic dipole is minus the formation energy's slope in the strain, with the atoms' chemical potentials fixed. The relaxation volume is that energy's slope in the pressure, where 1 Å³ is 6.24 meV/GPa. It's the crystal's change of volume at a fixed number of sites. An atom's listed neighbours are only its nearest, and may leave out bonds that are over about a tenth longer. A charged defect's values depend on where its electrons go, and have the Fermi level tied to the valence band's top unless they name the conduction band. Where a strain splits either edge, dipoles and slopes take its mean, while the series takes the highest valence state and the lowest conduction one. Under biaxial strain the crystal is a film on the named plane with a free face, and under uniaxial stress a bar along the named direction with free sides, both by linear elasticity. Planes or directions that are alike in HSE06 are listed apart where another method tells them apart. They may be alike only by chance. Otherwise that method's state has less symmetry, or a slight distortion was averaged away in HSE06, and then which of them is singled out is arbitrary. Slopes are for the printed orientation under each equivalent plane or direction. The series takes at each sign the one that lowers the energy most, as if the defect could turn. Each charge is oriented and turned by itself, so the difference of two charges' printed slopes needn't be a level's. The values hold only for the printed form and its copies under the host's symmetry. Any form on an unlike site or along an unlike bond (basal instead of along c, or the reverse) wasn't strained, though it can lie close in energy and have slopes of the other sign.", "notes": ["r²SCAN has no value for the charge -1, since a carrier spread over the supercell."], "host_crystal": {"space_group": "P6_3mc", "a_b_c_Å": {"HSE06": [3.185, 3.185, 5.178], "DD-r²SCAN": [3.171, 3.171, 5.157], "r²SCAN": [3.184, 3.184, 5.184], "HSEsol": [3.162, 3.162, 5.143]}, "volume_per_atom_Å3": {"HSE06": 11.37, "DD-r²SCAN": 11.23, "r²SCAN": 11.38, "HSEsol": 11.13}, "bulk_modulus_GPa": {"HSE06": 199, "DD-r²SCAN": 209, "r²SCAN": 196, "HSEsol": 210}, "elastic_constants_in_HSE06_GPa": {"C11": 368, "C12": 134, "C13": 96, "C33": 402, "C44": 101, "C66": 117}, "band_gap_eV": {"HSE06": 3.22, "DD-r²SCAN": 3.81, "r²SCAN": 2.37, "HSEsol": 3.33}, "gap_under_pressure_meV_per_GPa": {"HSE06": 38.6, "DD-r²SCAN": 37.6, "r²SCAN": 35.7, "HSEsol": 36.7, "G₀W₀": 46.2}, "dipole_to_add_per_unit_charge_for_the_conduction_band_in_HSE06_eV": [5.9, 5.9, 11.2, 0.0, 0.0, 0.0]}, "states": [{"charge": 1, "net_spin_μB": 2, "structure_in_HSE06": {"point_group_within_0.04_Å": "3m", "in_words": "One Cr has 4 N at 1.87 to 1.88 Å, and lies on a site of Ga, which in the perfect crystal has 4 neighbours at a mean 1.95 Å. The largest moments, in μB, are 1.91 on Cr.", "nearest_atoms_Å": ["Cr 0.00 0.00 0.00", "N 1.53 -0.89 -0.59", "N 0.00 1.77 -0.59", "N -1.53 -0.89 -0.59", "N 0.00 0.00 1.88"]}, "Bader_charges_and_volumes_in_HSE06": "Cr +1.80 e and 8.4 Å³; the perfect host's Ga +1.69 e and 9.1 Å³; the perfect host's N -1.69 e and 13.7 Å³", "elastic_dipole_eV": {"HSE06": [0.2, 0.2, -3.3, 0.0, 0.0, 0.0], "DD-r²SCAN": [0.6, 0.6, -3.1, 0.0, 0.0, 0.0], "r²SCAN": [0.9, 0.9, -2.8, 0.0, 0.0, 0.0], "HSEsol": [0.3, 0.3, -3.4, 0.0, 0.0, 0.0]}, "relaxation_volume_Å3": {"HSE06": -0.8, "DD-r²SCAN": -0.5, "r²SCAN": -0.3, "HSEsol": -0.7}, "relaxation_volume_with_the_Fermi_level_at_the_conduction_band_Å3": {"HSE06": 5.4, "DD-r²SCAN": 5.5, "r²SCAN": 5.4, "HSEsol": 5.2}, "slopes_of_the_formation_energy": {"meV_per_%_of_biaxial_strain": {"(0 0 1)": {"HSE06": -20, "DD-r²SCAN": -27, "r²SCAN": -31, "HSEsol": -24}}, "meV_per_%_of_strain_under_uniaxial_stress": {"[1 0 0], [1 1 0], [0 1 0]": {"HSE06": -7, "DD-r²SCAN": -9, "r²SCAN": -10, "HSEsol": -8}}}}, {"charge": 0, "net_spin_μB": 3, "structure_in_HSE06": {"point_group_within_0.04_Å": "m", "in_words": "One Cr has 4 N at 1.95 to 1.98 Å, and lies on a site of Ga, which in the perfect crystal has 4 neighbours at a mean 1.95 Å. The largest moments, in μB, are 2.70 on Cr.", "nearest_atoms_Å": ["Cr 0.00 0.00 0.00", "N -1.61 -0.93 -0.58", "N -0.01 -0.01 1.96", "N 1.61 -1.00 -0.58", "N -0.06 1.89 -0.58"]}, "Bader_charges_and_volumes_in_HSE06": "Cr +1.65 e and 9.5 Å³", "elastic_dipole_eV": {"HSE06": [1.5, 4.0, -1.1, 0.1, 0.2, -2.1], "DD-r²SCAN": [1.2, 5.2, -0.7, -0.4, 0.0, 0.0], "r²SCAN": [1.6, 4.0, -1.1, 0.1, 0.2, -2.1], "HSEsol": [1.5, 4.0, -1.2, 0.2, 0.3, -2.2]}, "relaxation_volume_Å3": {"HSE06": 1.2, "DD-r²SCAN": 1.5, "r²SCAN": 1.2, "HSEsol": 1.1}, "slopes_of_the_formation_energy": {"meV_per_%_of_biaxial_strain": {"(0 0 1)": {"HSE06": -61, "DD-r²SCAN": -68, "r²SCAN": -61, "HSEsol": -61}}, "meV_per_%_of_strain_under_uniaxial_stress": {"[1 0 0]": {"HSE06": -4, "DD-r²SCAN": 4, "r²SCAN": -4, "HSEsol": -4}, "[1 1 0]": {"HSE06": -4, "DD-r²SCAN": -36, "r²SCAN": -4, "HSEsol": -4}, "[0 1 0]": {"HSE06": -53, "DD-r²SCAN": -36, "r²SCAN": -53, "HSEsol": -54}}}}, {"charge": -1, "net_spin_μB": 4, "structure_in_HSE06": {"point_group_within_0.04_Å": "3m", "in_words": "One Cr has 4 N at 2.02 to 2.09 Å, and lies on a site of Ga, which in the perfect crystal has 4 neighbours at a mean 1.95 Å. The largest moments, in μB, are 3.46 on Cr.", "nearest_atoms_Å": ["Cr 0.00 0.00 0.00", "N 0.00 0.00 2.02", "N 1.71 -0.99 -0.67", "N 0.00 1.98 -0.67", "N -1.71 -0.99 -0.67"]}, "Bader_charges_and_volumes_in_HSE06": "Cr +1.33 e and 11.2 Å³", "elastic_dipole_eV": {"HSE06": [5.7, 5.7, 4.8, 0.0, 0.0, 0.0], "DD-r²SCAN": [6.2, 6.2, 5.2, 0.0, 0.0, 0.0], "HSEsol": [5.5, 5.5, 4.7, 0.0, 0.0, 0.0]}, "relaxation_volume_Å3": {"HSE06": 4.3, "DD-r²SCAN": 4.5, "HSEsol": 4.0}, "relaxation_volume_with_the_Fermi_level_at_the_conduction_band_Å3": {"HSE06": -1.8, "DD-r²SCAN": -1.5, "HSEsol": -1.9}, "slopes_of_the_formation_energy": {"meV_per_%_of_biaxial_strain": {"(0 0 1)": {"HSE06": -90, "DD-r²SCAN": -98, "HSEsol": -87}}, "meV_per_%_of_strain_under_uniaxial_stress": {"[1 0 0], [1 1 0], [0 1 0]": {"HSE06": -31, "DD-r²SCAN": -33, "HSEsol": -29}}}}], "levels": [{"transition": "(+1/0)", "above_the_valence_band_eV": {"HSE06": 2.04, "DD-r²SCAN": 2.19, "r²SCAN": 1.84, "HSEsol": 2.1}, "growth_of_its_distance_from_the_valence_band_meV_per_GPa": {"HSE06": 12, "DD-r²SCAN": 12, "r²SCAN": 9, "HSEsol": 11}, "growth_of_its_distance_from_the_conduction_band_meV_per_GPa": {"HSE06": 26, "DD-r²SCAN": 25, "r²SCAN": 26, "HSEsol": 25}}, {"transition": "(0/-1)", "above_the_valence_band_eV": {"HSE06": 3.04, "DD-r²SCAN": 3.32, "HSEsol": 3.08}, "growth_of_its_distance_from_the_valence_band_meV_per_GPa": {"HSE06": 20, "DD-r²SCAN": 19, "HSEsol": 18}, "growth_of_its_distance_from_the_conduction_band_meV_per_GPa": {"HSE06": 19, "DD-r²SCAN": 19, "HSEsol": 19}}], "agreement_of_the_methods": "Each of the defect's volumes and slopes has 3 to 4 methods. Of the 16 that aren't close to zero, they agree on every sign, and their range is a median 14% of the largest size. They agree on the order of the charges' volumes.", "series_in_HSE06": {"hydrostatic_pressure": {"volume_change_%": [-1.5, 0.0, 1.5], "pressure_GPa": [3.09, 0.0, -2.88], "band_gap_eV": [3.341, 3.225, 3.11], "charge_+1": {"change_in_formation_energy_meV": [-15, 0, 14], "the_same_at_the_conduction_band_meV": [101, 0, -100], "mean_distance_from_Cr_to_its_4_nearest_N_Å": [1.864, 1.872, 1.88]}, "charge_0": {"change_in_formation_energy_meV": [22, 0, -22], "mean_distance_from_Cr_to_its_4_nearest_N_Å": [1.959, 1.969, 1.978]}, "charge_-1": {"change_in_formation_energy_meV": [81, 0, -81], "mean_distance_from_Cr_to_its_4_nearest_N_Å": [2.058, 2.071, 2.083]}, "(+1/0)_above_the_valence_band_eV": [2.073, 2.036, 2.0], "(0/-1)_above_the_valence_band_eV": [3.097, 3.038, 2.98]}, "biaxial_strain_on_(0 0 1)": {"strain_%": [-2.0, -1.0, 0.0, 1.0, 2.0], "stress_GPa": [-9.77, -4.71, 0.0, 4.37, 8.4], "volume_change_per_unit_strain": 1.52, "band_gap_eV": [3.321, 3.282, 3.225, 3.094, 2.944], "rise_of_the_valence_top_beyond_its_mean_slope_meV": [15, 4, 0, 62, 137], "charge_+1": {"change_in_formation_energy_meV": [42, 21, 0, 38, 84], "the_same_at_the_conduction_band_meV": [138, 78, 0, -92, -197], "mean_distance_from_Cr_to_its_4_nearest_N_Å": [1.857, 1.864, 1.872, 1.88, 1.888]}, "charge_0": {"change_in_formation_energy_meV": [110, 58, 0, -63, -130], "mean_distance_from_Cr_to_its_4_nearest_N_Å": [1.948, 1.958, 1.969, 1.979, 1.99]}, "charge_-1": {"change_in_formation_energy_meV": [146, 82, 0, -156, -333], "mean_distance_from_Cr_to_its_4_nearest_N_Å": [2.045, 2.058, 2.071, 2.084, 2.098]}, "(+1/0)_above_the_valence_band_eV": [2.105, 2.074, 2.036, 1.935, 1.823], "(0/-1)_above_the_valence_band_eV": [3.074, 3.062, 3.038, 2.945, 2.835]}, "uniaxial_stress_along_[1 0 0]_unless_another_is_named": {"strain_%": [-1.0, 0.0, 1.0], "stress_GPa": [-3.15, 0.0, 3.02], "volume_change_per_unit_strain": 0.52, "band_gap_eV": [3.206, 3.225, 3.166], "rise_of_the_valence_top_beyond_its_mean_slope_meV": [39, 0, 36], "charge_+1": {"change_in_formation_energy_meV": [44, 0, 28], "the_same_at_the_conduction_band_meV": [26, 0, -31], "mean_distance_from_Cr_to_its_4_nearest_N_Å": [1.869, 1.872, 1.875]}, "charge_0": {"direction": ["[1 0 0]", null, "[0 1 0]"], "change_in_formation_energy_meV": [-8, 0, -54], "mean_distance_from_Cr_to_its_4_nearest_N_Å": [1.965, 1.969, 1.972]}, "charge_-1": {"change_in_formation_energy_meV": [-14, 0, -73], "mean_distance_from_Cr_to_its_4_nearest_N_Å": [2.066, 2.071, 2.075]}, "(+1/0)_above_the_valence_band_eV": [1.984, 2.036, 1.955], "(0/-1)_above_the_valence_band_eV": [3.032, 3.038, 3.02]}}, "run_times": ["HSE06 relaxation and search for lower states of the perfect supercell, in the DFT code (300 atoms): 44 s on one H100.", "HSE06 relaxation and search for lower states, in the DFT code, 3 runs (300 atoms): 45 to 110 s each on one H200.", "HSE06 relaxations and searches for lower states under strain of the perfect supercell, in the DFT code, 4 runs (300 atoms): 83 to 145 s each on one H200.", "HSE06 relaxations and searches for lower states under strain, in the DFT code, 3 runs (300 atoms): 304 to 609 s each on one H200.", "DD-r²SCAN relaxation and search for lower states of the perfect supercell, in the DFT code (300 atoms): 58 s on one H200.", "DD-r²SCAN relaxation and search for lower states, in the DFT code, 2 runs (300 atoms): 59 to 174 s each on one H200.", "DD-r²SCAN relaxation and search for lower states, in the DFT code (300 atoms): 103 s on one H100.", "r²SCAN relaxation and search for lower states of the perfect supercell, in the DFT code (300 atoms): 103 s on 32 vCPUs (AMD EPYC).", "r²SCAN relaxation and search for lower states, in the DFT code, 3 runs (300 atoms): 242 to 681 s each on 32 vCPUs (AMD EPYC, Intel Xeon).", "HSEsol relaxation and search for lower states of the perfect supercell, in the DFT code (300 atoms): 53 s on one H200.", "HSEsol relaxation and search for lower states, in the DFT code, 3 runs (300 atoms): 74 to 129 s each on one H200."]}